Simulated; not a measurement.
{"series": "Adsorption of HBr on Ge(100)", "what_changes": "how the surface is ended", "about": "These values are gathered from the members' own records, and the series may have further members that aren't given here. A pair of members is compared in the methods that have both. The methods disagree on it if two put it in opposite orders, each by more than any stated margin, and it's otherwise too close to tell if one is within that margin. Signs are counted likewise. A percentage is null where the mean size is within the margin. Agreement between methods doesn't show that they're right.", "quantities": [{"quantity": "adsorption energy, in eV", "methods_and_checks": ["Plane-wave PAW DFT, with one adsorbate in a periodic slab's cell. A learned potential proposed the poses, r²SCAN+rVV10 relaxed the best, and the other functionals took its lowest structure, which they relaxed again on metals and left as it was elsewhere, so another form may be lower in them. Each value is for the lowest structure found in which the adsorbate stays whole, counted from the clean slab and the free adsorbate, and is negative for binding. A member that reacted in every start, or in effect in its lowest structure, is missing. Reactions weren't searched for and no barrier was calculated, so a member with no remark on a lower product may be only metastable too. Members can also differ in their cell, as each one's coverage shows, and unlike surfaces in their slab's thickness and in how fully they're ended."], "members": [{"member": "Ge(100)-(2×1), with one Cl on each dimer atom", "note": "0.8 per nm²; no bond to the surface; its class is unchecked against measurements", "r²SCAN+rVV10": -0.17, "rev-vdW-DF2": -0.14, "RPBE-D3": -0.16, "HSE06-D3": -0.19, "ωB97M-V": -0.17}, {"member": "Ge(100)-(2×1), with one H on each dimer atom", "note": "0.8 per nm²; no bond to the surface; its class is unchecked against measurements", "r²SCAN+rVV10": -0.21, "rev-vdW-DF2": -0.19, "RPBE-D3": -0.21, "HSE06-D3": -0.29, "ωB97M-V": -0.23}, {"member": "Ge(100)-(2×1), with one OH and one H on each dimer, and every OH on the same side of the row", "note": "0.8 per nm²; hydrogen-bonded; the search also met a lower product of a reaction, at -0.95 eV in r²SCAN+rVV10; its class is unchecked against measurements", "r²SCAN+rVV10": -0.32, "rev-vdW-DF2": -0.29, "RPBE-D3": -0.28, "HSE06-D3": -0.36, "ωB97M-V": -0.32}, {"member": "Ge(100)-(2×1), with one SH and one H on each dimer, and every SH on the same side of the row", "note": "0.8 per nm²; hydrogen-bonded; its class is unchecked against measurements", "r²SCAN+rVV10": -0.35, "rev-vdW-DF2": -0.33, "RPBE-D3": -0.34, "HSE06-D3": -0.39, "ωB97M-V": -0.22}], "agreement": {"margin": 0.05, "all methods": {"on_each_member's_sign": {"agree": 4, "disagree": 0}, "on_each_pair's_order": {"agree": 2, "disagree": 1, "too_close_to_tell": 3}}, "rev-vdW-DF2 against r²SCAN+rVV10": {"on_each_member's_sign": {"agree": 4, "disagree": 0}, "on_each_pair's_order": {"agree": 4, "disagree": 0, "too_close_to_tell": 2}, "mean_difference": 0.025, "mean_absolute_difference_as_percent_of_the_mean_size": 9.5, "mean_absolute_difference_in_changes_between_members_as_percent_of_their_mean_size": 6.2}, "RPBE-D3 against r²SCAN+rVV10": {"on_each_member's_sign": {"agree": 4, "disagree": 0}, "on_each_pair's_order": {"agree": 4, "disagree": 0, "too_close_to_tell": 2}, "mean_difference": 0.015, "mean_absolute_difference_as_percent_of_the_mean_size": 5.7, "mean_absolute_difference_in_changes_between_members_as_percent_of_their_mean_size": 18.5}, "HSE06-D3 against r²SCAN+rVV10": {"on_each_member's_sign": {"agree": 4, "disagree": 0}, "on_each_pair's_order": {"agree": 4, "disagree": 0, "too_close_to_tell": 2}, "mean_difference": -0.045, "mean_absolute_difference_as_percent_of_the_mean_size": 17.1, "mean_absolute_difference_in_changes_between_members_as_percent_of_their_mean_size": 27.7}, "ωB97M-V against r²SCAN+rVV10": {"on_each_member's_sign": {"agree": 4, "disagree": 0}, "on_each_pair's_order": {"agree": 2, "disagree": 0, "too_close_to_tell": 4}, "mean_difference": 0.0275, "mean_absolute_difference_as_percent_of_the_mean_size": 14.3, "mean_absolute_difference_in_changes_between_members_as_percent_of_their_mean_size": 69.2}}}]}